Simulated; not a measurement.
{"property": "segregation of a dopant, solute or vacancy to a planar fault", "host": "SiC", "host_structure": "6H", "fault": "single Shockley stacking fault (4,2) on (0 0 0 1)", "guest": "Ga on a site of Si, at a charge of −1", "series": ["Guests on sites of Si at the single Shockley stacking fault (4,2) on (0 0 0 1) in 6H-SiC"], "definition": "A segregation energy is that of the cell with the guest at a site, less that with it at the reference, 14.2 Å from the fault's middle. A negative one means that the fault binds the guest. The fault's numbers are Zhdanov's, counted towards the Si face. The cell has a uniform background of opposite charge, and no free carriers. The record is for this charge alone, which needn't be the stable one. The fault is polar: in r²SCAN an electron's potential energy steps by +0 eV across it, as the height rises towards the cation face. So a negative guest lies 0.000 eV higher anywhere above the fault, until free carriers screen the step. Its energies are shifted to count from the crystal on the other side, with the repeated cell's own field taken out. Every method takes r²SCAN's step, so they agree more than they otherwise would. The perfect crystal has three unlike sites, of which two were tried far from the fault, and the reference is the lower, which is hexagonal. Far from the fault the cubic one lies 0.078 eV higher in r²SCAN, and that much of such a site's energy isn't the fault's doing.", "method": "r²SCAN, with plane waves and PAW, in a fixed periodic cell of 288 sites, in which the faults lie 30 Å apart and the guest 10.7 Å from its images. The learned potential PET-MAD, which knows no charge, relaxed 24 starts, with the guest or its neighbours pushed off each site. r²SCAN relaxed every atom, from each ideal site, shaken and without symmetry. The plane waves faded out smoothly about a cutoff of 390 eV, with Gaussian smearing of 0.01 eV, and energies are taken to zero width. The k-mesh was 2×2×1, shifted off Γ. The DFT code's search for lower electronic states ran on each final structure, and included magnetic ones. HSE06 and PBEsol repeated the main sites as single points on r²SCAN's structures, at 390 and 390 eV. The structures were scaled by 1.000 for PBEsol, which brings the pure host to that functional's own volume. There is no spin–orbit coupling, and no vibration or temperature. Neighbours are listed out to 2.30 Å, or to 1.22 times the nearest one's distance if that is more.", "known_errors": "No segregation energy has been checked against a measurement. Wider or longer cells moved ten guests' energies by 0.003 eV (3%) on average, and at most by 0.019. A search with about three times the starts, and harder shakes, changed one of 32 cases drawn at random by over 0.01 eV: an interstitial H, by 0.08. None of those guests had a lone pair.", "segregation_energy_on_the_site_nearest_the_fault's_middle_eV": {"r2SCAN": 0.011, "HSE06": 0.011, "PBEsol": 0.013}, "agreement": "The methods agree on the sign. They span 0.002, or 17% of their mean size.", "lowest_site_near_the_fault": {"height_ang": 1.57, "segregation_energy_eV": {"r2SCAN": -0.043, "HSE06": -0.045, "PBEsol": -0.042}}, "sites": [{"height_ang": -0.95, "segregation_energy_eV": {"r2SCAN": 0.011, "HSE06": 0.011, "PBEsol": 0.013}, "r2SCAN": {"without_the_guest": {"stacking": "cubic", "neighbours_ang": "4 C at 1.886", "bader_charge_e": 2.89}, "neighbours_ang": "3 C at 1.993, 1 C at 2.003", "move_off_the_site_ang": 0.0, "bader_charge_e": 1.32, "gap_on_a_mesh_that_misses_the_band_edges_eV": 2.28}}, {"height_ang": 1.57, "segregation_energy_eV": {"r2SCAN": -0.043, "HSE06": -0.045, "PBEsol": -0.042}, "r2SCAN": {"without_the_guest": {"stacking": "hexagonal", "neighbours_ang": "3 C at 1.886, 1 C at 1.894", "bader_charge_e": 2.89}, "neighbours_ang": "3 C at 1.996, 1 C at 2.005", "move_off_the_site_ang": 0.0, "bader_charge_e": 1.31, "gap_on_a_mesh_that_misses_the_band_edges_eV": 2.27}}, {"height_ang": -3.47, "segregation_energy_eV": {"r2SCAN": 0.055}, "r2SCAN": {"without_the_guest": {"stacking": "cubic", "neighbours_ang": "4 C at 1.886", "bader_charge_e": 2.89}, "neighbours_ang": "3 C at 1.994, 1 C at 2.002", "move_off_the_site_ang": 0.0, "bader_charge_e": 1.31, "gap_on_a_mesh_that_misses_the_band_edges_eV": 2.24}}, {"height_ang": 4.09, "segregation_energy_eV": {"r2SCAN": 0.032}, "r2SCAN": {"without_the_guest": {"stacking": "cubic", "neighbours_ang": "4 C at 1.885", "bader_charge_e": 2.9}, "neighbours_ang": "4 C at 1.998", "move_off_the_site_ang": 0.01, "bader_charge_e": 1.33, "gap_on_a_mesh_that_misses_the_band_edges_eV": 2.2}}, {"height_ang": -13.54, "segregation_energy_eV": {"r2SCAN": 0.078}, "r2SCAN": {"without_the_guest": {"stacking": "cubic", "neighbours_ang": "4 C at 1.885", "bader_charge_e": 2.9}, "neighbours_ang": "4 C at 1.997", "move_off_the_site_ang": 0.01, "bader_charge_e": 1.33, "gap_on_a_mesh_that_misses_the_band_edges_eV": 2.03}}, {"height_ang": 14.16, "role": "the reference", "stands_at_eV": 0.0, "r2SCAN": {"without_the_guest": {"stacking": "hexagonal", "neighbours_ang": "3 C at 1.886, 1 C at 1.894", "bader_charge_e": 2.88}, "neighbours_ang": "3 C at 1.996, 1 C at 2.005", "move_off_the_site_ang": 0.0, "bader_charge_e": 1.31, "gap_on_a_mesh_that_misses_the_band_edges_eV": 2.02}}], "clean_fault_r2SCAN": {"energy_mJ_per_m2": 2.3, "expansion_along_the_normal_ang": 0.0, "volume_for_each_site_ang3": 10.33}, "perfect_crystal_r2SCAN": {"space_group": "P6_3mc (186)", "unstrained_cell_to_which_the_indices_refer": {"a_ang": 3.079, "b_ang": 3.079, "c_ang": 15.107, "alpha": 90.0, "beta": 90.0, "gamma": 120.0}, "bulk_modulus_at_fixed_shape_and_sites_GPa": 227, "unstrained_gap_eV": 2.4}, "structures_r2SCAN": {"about": "The atoms are those nearest the guest, in Å from it, with z along the fault's normal.", "cell_ang": [[9.236, -5.332, 0.0], [0.0, 10.664, 0.0], [-1.539, -0.889, 30.214]], "at_a_height_of_-0.95_ang": ["Ga 0.000 0.000 0.000", "C -1.628 -0.940 -0.662", "C 1.628 -0.940 -0.662", "C 0.000 1.880 -0.662", "C 0.000 0.000 2.003", "Si 1.553 -0.896 -2.506", "Si 0.000 1.793 -2.506", "Si 1.529 2.676 -0.009", "Si 3.082 -0.015 -0.009", "Si -1.553 -0.896 -2.506", "Si -1.554 -2.662 -0.009", "Si 1.554 -2.662 -0.009", "Si -3.082 -0.015 -0.009", "Si -1.528 2.676 -0.009", "Si 1.531 0.884 2.531", "Si 0.000 -1.768 2.531", "Si -1.531 0.884 2.531"], "at_the_reference": ["Ga 0.000 0.000 0.000", "C -1.628 -0.940 -0.669", "C 1.628 -0.940 -0.669", "C 0.000 1.880 -0.669", "C 0.000 0.000 2.005", "Si 1.527 2.677 -0.012", "Si 3.082 -0.016 -0.012", "Si -1.555 -2.661 -0.012", "Si 1.555 -2.661 -0.012", "Si -3.082 -0.016 -0.012", "Si -1.527 2.677 -0.012", "Si -1.531 -0.884 2.528", "Si 1.531 -0.884 2.528", "Si 0.000 1.768 2.528", "Si -1.552 -0.896 -2.512", "Si 1.552 -0.896 -2.513", "Si 0.000 1.792 -2.512"]}, "run_times": ["r²SCAN relaxation of the perfect crystal, in the DFT code (12 atoms): 18 s on 8 vCPUs (AMD EPYC).", "r²SCAN relaxation of a fault, with single points of it and of the perfect crystal, in the DFT code, 2 runs (24 to 36 atoms): 71 to 81 s each on 16 vCPUs (AMD EPYC, Intel Xeon 6975P-C).", "a search of a guest's sites and forms on the learned potential PET-MAD (288 atoms): 109 s on 16 vCPUs (Intel Xeon).", "r²SCAN runs of the wide cell without a guest, in the DFT code, 2 runs (288 atoms): 10 to 174 s each on 16 vCPUs (AMD EPYC, AMD EPYC 9755).", "r²SCAN relaxation and single point of a guest at one site, in the DFT code, 6 runs (288 atoms): 210 to 728 s each on 16 vCPUs (AMD EPYC, Intel Xeon).", "HSE06 single points on r²SCAN's structures, in the DFT code (288 atoms): 1,109 s on 32 vCPUs (Intel Xeon).", "PBEsol search for the perfect crystal's volume, in the DFT code (12 atoms): 4 s on 8 vCPUs (AMD EPYC).", "PBEsol single points on r²SCAN's structures, in the DFT code, 3 runs (288 atoms): 107 to 127 s each on 16 vCPUs (Intel Xeon 6975P-C)."]}